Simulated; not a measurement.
{"formula": "FrZnI3", "space_group": "Cmc2_1", "property": "phonon spectrum", "method": {"name": "harmonic phonons by finite displacements in r²SCAN+rVV10", "program": "The DFT code for the forces and phonopy 4.13 for the interpolation, with our own scripts for the force constants and sums", "known_error": "In our tests of r²SCAN on insulators without moments, the highest optical frequency at Γ, without any longitudinal shift, was typically 1.3% from the measured one (91 crystals) and the entropy at 298 K 1.2% (62), with nine in ten within about 6 and 4%, but one soft polar mode was 30% too low."}, "notes": ["The force constants are from frozen waves at 6 distinct wavevectors, on a superlattice that is at least 13 Å across.", "The LO–TO splitting is from Born charges and ε∞ found by perturbation theory with r²SCAN.", "The optical frequencies at Γ are without the shift of the longitudinal modes.", "The sums over the modes are given whether or not the crystal survives to each temperature, and leave out anharmonicity and thermal expansion.", "An instability between the calculated wavevectors could be missed, as could a weak one to a uniform strain.", "The Debye temperature is that of a Debye spectrum with the same mean frequency, and can lie far from the usual one, which rests on the sound waves.", "The dispersion's lines are in the reciprocal axes of the conventional cell, and run from Γ up to the wave that doubles the primitive cell. A point with * is interpolated, which is least sure for the lowest branches, and can make a real mode imaginary. At ζ = 0 the longitudinal modes have their shift for that direction.", "Wavevectors q are in the reciprocal axes of the conventional cell. After ≡ comes the shortest equivalent one.", "The vibrations are calculated without spin–orbit coupling, which can shift them with such heavy atoms.", "The remaining notes are on the crystal's structure and ground state.", "Nearly all the compounds of Fr from which the hull is built are copies of like elements' compounds, so a missing competing phase is likelier than usual.", "The gap of a halide in r²SCAN+rVV10 is typically 25 to 35% too narrow, by our tests.", "With spin–orbit coupling a gap in r²SCAN+rVV10 is usually too narrow, so it needn't be nearer the real one than the gap without."], "values": {"has_imaginary_modes": false, "highest_frequency_cm-1": 211, "optical_frequencies_at_gamma_cm-1": [23, 25, 27, 28, 32, 33, 40, 41, 42, 43, 55, 57, 58, 61, 63, 67, 72, 74, 81, 119, 129, 152, 159, 170, 181, 196, 197], "highest_longitudinal_frequency_at_gamma_cm-1": 211, "frequencies_at_zone_boundary_cm-1": {"q = (1, 0, 0) ≡ (0, 1, 0)": [11, 14, 21, 24, 28, 29, 36, 40, 41, 42, 42, 46, 49, 54, 54, 55, 62, 64, 69, 70, 74, 78, 117, 127, 151, 159, 174, 190, 194, 198], "q = (0, 0, 1/2)": [17, 17, 24, 24, 28, 28, 37, 37, 37, 37, 40, 40, 49, 49, 53, 53, 68, 68, 69, 69, 72, 72, 128, 128, 160, 160, 180, 180, 197, 197], "q = (1/2, 1/2, 0)": [18, 21, 26, 26, 30, 30, 31, 36, 40, 40, 43, 45, 50, 55, 58, 60, 62, 62, 67, 73, 75, 77, 116, 127, 151, 153, 169, 181, 203, 208], "q = (1/2, 1/2, 1/2)": [22, 22, 27, 27, 33, 33, 36, 36, 40, 40, 48, 48, 52, 52, 60, 60, 61, 61, 67, 67, 74, 74, 125, 125, 152, 152, 178, 178, 203, 203], "q = (1, 0, 1/2) ≡ (0, 1, 1/2)": [25, 25, 26, 26, 33, 33, 38, 38, 41, 41, 42, 42, 51, 51, 56, 56, 65, 65, 70, 70, 70, 70, 126, 126, 156, 156, 182, 182, 197, 197]}, "dispersion_cm-1": {"(ζ, 0, 0)": {"ζ = 0": [0, 0, 0, 23, 26, 27, 28, 32, 33, 40, 41, 42, 51, 55, 57, 58, 61, 63, 67, 74, 74, 81, 119, 129, 152, 159, 170, 181, 197, 211], "ζ = 1/2*": [19, 23, 25, 27, 29, 30, 32, 35, 39, 41, 42, 45, 50, 55, 57, 60, 61, 63, 67, 73, 75, 77, 116, 126, 151, 153, 169, 181, 203, 208], "ζ = 1": [11, 14, 21, 24, 28, 29, 36, 40, 41, 42, 42, 46, 49, 54, 54, 55, 62, 64, 69, 70, 74, 78, 117, 127, 151, 159, 174, 190, 194, 198]}, "(0, ζ, 0)": {"ζ = 0": [0, 0, 0, 23, 25, 27, 28, 33, 38, 40, 41, 42, 43, 55, 57, 58, 63, 66, 67, 72, 74, 81, 119, 129, 152, 162, 170, 190, 196, 197], "ζ = 1/2*": [7, 9, 20, 23, 26, 26, 34, 35, 40, 41, 42, 44, 44, 54, 55, 58, 63, 64, 68, 71, 74, 79, 118, 128, 152, 160, 172, 190, 195, 198], "ζ = 1": [11, 14, 21, 24, 28, 29, 36, 40, 41, 42, 42, 46, 49, 54, 54, 55, 62, 64, 69, 70, 74, 78, 117, 127, 151, 159, 174, 190, 194, 198]}, "(0, 0, ζ)": {"ζ = 0": [0, 0, 0, 23, 25, 27, 28, 32, 33, 40, 41, 43, 43, 55, 57, 58, 61, 63, 69, 72, 80, 81, 120, 129, 159, 166, 172, 181, 196, 197], "ζ = 1/4*": [9, 15, 21, 25, 27, 29, 30, 32, 35, 40, 40, 40, 43, 52, 53, 56, 63, 68, 69, 73, 75, 77, 123, 129, 159, 163, 176, 181, 197, 197], "ζ = 1/2": [17, 17, 24, 24, 28, 28, 37, 37, 37, 37, 40, 40, 49, 49, 53, 53, 68, 68, 69, 69, 72, 72, 128, 128, 160, 160, 180, 180, 197, 197]}}, "density_of_states": {"bin_width_cm-1": 20, "percent_of_modes": [3, 27, 23, 20, 0, 1, 5, 6, 4, 6, 4]}, "mean_frequency_cm-1": 78, "mean_frequency_by_element_cm-1": {"Fr": 34, "Zn": 139, "I": 72}, "debye_temperature_of_the_mean_frequency_K": 149, "widest_gap_cm-1": 35, "branch_groups": [{"branches": 22, "range_cm-1": [0, 81], "kinetic_energy_percent": {"I": 64, "Fr": 27}}, {"branches": 2, "range_cm-1": [116, 129], "kinetic_energy_percent": {"I": 94}}, {"branches": 6, "range_cm-1": [151, 211], "kinetic_energy_percent": {"Zn": 67, "I": 33}}], "zero_point_energy_meV_per_atom": 14.5, "vibrational_free_energy_meV_per_atom": {"50 K": 11, "100 K": -2, "200 K": -42, "298 K": -94, "600 K": -299, "1000 K": -631}, "vibrational_entropy_J_per_K_mol_atoms": {"50 K": 16.5, "100 K": 30.1, "200 K": 46.1, "298 K": 55.8, "600 K": 73.1, "1000 K": 85.8}, "isochoric_heat_capacity_J_per_K_mol_atoms": {"50 K": 17.1, "100 K": 21.8, "200 K": 24.0, "298 K": 24.5, "600 K": 24.8, "1000 K": 24.9}, "isochoric_specific_heat_at_298_K_J_per_g_K": 0.183, "mean_on_site_force_constant_N_per_m": {"Fr": 17, "Zn": 89, "I": 54}, "rms_displacement_along_one_axis_at_298_K_Å": {"Fr": 0.206, "Zn": 0.163, "I": 0.183}, "rms_displacement_along_one_axis_at_0_K_Å": {"Fr": 0.05, "Zn": 0.053, "I": 0.052}, "rms_displacement_by_axis_at_298_K_Å": {"Fr": {"a": 0.203, "b": 0.231, "c": 0.182}, "Zn": {"a": 0.148, "b": 0.175, "c": 0.165}, "I": {"a": 0.172, "b": 0.205, "c": 0.168}}}, "structure": {"cell": {"a": 8.424, "b": 14.487, "c": 6.944}, "sites": [["Fr", "4a", 0, 0.1232, 0], ["Zn", "4a", 0, 0.4274, 0.1209], ["I", "4a", 0, 0.4, 0.5019], ["I", "8b", 0.2361, 0.1435, 0.5042]], "relaxed_in": "r²SCAN+rVV10", "starting_structure": "a guess, made by putting other elements into another crystal's structure, with its cell estimated from like compounds, by learned potentials and a fit to DFT's volumes"}, "ground_state": {"method": "r²SCAN+rVV10", "program": "dft", "energy_above_hull_meV_per_atom": 0, "magnetic_order": "none"}, "notes_on_the_results": {"notes": ["The zone's boundary is listed only where a wave doubles the cell. The softest mode there has 54% of its kinetic energy on I, 35% on Fr and 10% on Zn, and moves the atoms mostly along c."]}, "run_times": {"this_property": ["r²SCAN+rVV10 single point (10 atoms, 48 k-points): 6.0 min on 4 vCPUs (Intel Xeon).", "r²SCAN+rVV10 single point, 75 runs: from 60 s (10 atoms, 48 k-points) to 7.2 min (20 atoms, 24 k-points) on 16 vCPUs, summing to 5.4 h.", "r²SCAN DFPT permittivity and Born charges with their ground state (10 atoms, 24 k-points, 360-point k-mesh for the field's response in a reduced basis): 3.8 min on 16 vCPUs (AMD EPYC).", "phonopy, phonon spectrum and thermal properties from given force constants (10 atoms): 2 s on 4 vCPUs (Intel Xeon).", "phonopy, phonon density of states from given force constants (10 atoms): 1 s on 4 vCPUs (Intel Xeon).", "phonopy, phonon dispersion from given force constants (10 atoms): 1 s on 4 vCPUs (Intel Xeon).", "Together these used 88 vCPU-hours."]}}